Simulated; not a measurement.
{"formula": "SrThV2O8", "space_group": "I-4m2", "property": "orbital make-up of the electronic states", "method": {"name": "r²SCAN, with Löwdin's projections of the states", "program": "our DFT code", "known_error": "In our tests on 61 crystals, our DFT code and VASP agreed within 0.05 eV on a centre and 1 point on a share nine times in ten, but another choice of orbitals often changes a share by 10 to 60% of itself, and typically moves a centre by 0.1 eV, or by 0.3 for an early metal's d and 0.7 for a metal's p."}, "notes": ["Our DFT code projects the states on free atoms' orbitals, made orthogonal by Löwdin's method, and our own script averages over energy, so counts and shares are approximate.", "A shell's centre is the mean energy of the middle 80% of its filled states, over all its element's atoms, and its marks are the means around their 10% and 90% points. Its count includes its share of the bonds, so a formally empty shell has one too.", "What a shell has below the lowest energy that is counted, as in the 2s bands of N, O and F, is left out, so its count can be short.", "Energies are from the valence-band top, and states are counted down to −12 eV. A shell may have gaps between its marks, so its centre is a mean and needn't be a level. Weight in a distant band can pull a mark far out, and the centre too.", "The shares of the highest filled and the lowest empty state are means over any states that are degenerate with them. Those within 0.3 eV can differ, since a flatter band nearby can outweigh that state.", "In reality the 5f states of Th are much changed by spin–orbit coupling and by correlation, which are left out, so their figures are only a rough guide.", "The rest of the states lies in shells that aren't named, such as most elements' outer s, or in no orbital, as between the atoms. Most metals' empty p shells aren't projected on, so their neighbours' counts and shares take in part of that weight.", "The empty d shell of Sr is projected on for the shares, and not for the counts.", "The d shells of Sr and Th are wide enough to take in part of the neighbours' states, so their weight in the filled states can be too high.", "The f shell of Th is empty in the free atom, so its count is mixed in from other states, and its weight in the filled states depends much on the projection.", "These states are calculated without spin–orbit coupling, which would split Th 5f and Th 6d.", "The remaining notes are on the crystal's structure and ground state.", "In our tests on thirteen oxides of pentavalent V, the gap in r²SCAN was from 13% narrower than the measured one to 30% wider, and more often wider."], "structure": {"cell": {"a": 7.413, "c": 6.484}, "sites": [["Sr", "2a", 0, 0, 0], ["Th", "2c", 0, 0.5, 0.25], ["V", "2b", 0, 0, 0.5], ["V", "2d", 0, 0.5, 0.75], ["O", "8i", 0.1845, 0, 0.6593], ["O", "8i", 0.3277, 0, 0.0749]], "relaxed_in": "r²SCAN", "starting_structure": "a guess, made by putting other elements into another crystal's structure, and relaxing or resizing it with learned potentials"}, "values": {"filled_shells": {"Th 6d": {"electrons_per_atom": 1.3, "centre_eV": -2.69, "lower_mark_eV": -3.6, "upper_mark_eV": -1.1}, "Th 5f": {"electrons_per_atom": 0.6, "centre_eV": -1.61, "lower_mark_eV": -2.8, "upper_mark_eV": -0.4}, "V 3d": {"electrons_per_atom": 2.9, "centre_eV": -2.79, "lower_mark_eV": -3.6, "upper_mark_eV": -1.8}, "O 2p": {"electrons_per_atom": 4.8, "centre_eV": -1.74, "lower_mark_eV": -3.3, "upper_mark_eV": -0.4}}, "shares_within_0.3_eV_of_the_valence_band_top_percent": {"O 2p": 97, "Th 5f": 1, "the rest": 1}, "shares_within_0.3_eV_of_the_conduction_band_bottom_percent": {"V 3d": 68, "Th 6d": 13, "O 2p": 12, "Sr 4d": 4, "Th 5f": 2, "the rest": 1}, "shares_of_the_highest_filled_state_percent": {"O 2p": 99, "the rest": 1}, "shares_of_the_lowest_empty_state_percent": {"V 3d": 69, "Th 6d": 17, "O 2p": 8, "Sr 4d": 6}}, "ground_state": {"method": "r²SCAN", "program": "our DFT code", "energy_above_hull_meV_per_atom": 0, "magnetic_order": "none"}, "run_times": {"this_property": ["Our DFT code, r²SCAN single point with density of states, 2 runs (12 atoms, 5×5×5 k-mesh, 12×12×12 k-mesh for the density of states): 14 to 25 s each on 16 vCPUs.", "Of these, the runs added for the analysis of the shells (methods run: r²SCAN) used 3.7 vCPU-minutes.", "Of these, the runs added for the analysis of the band edges (methods run: r²SCAN) used 6.7 vCPU-minutes.", "A calculation may also rest on runs that weren't added for it."]}}